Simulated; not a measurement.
{"formula": "Y2Rh6BC", "space_group": "Fm-3m", "property": "Bader charges", "method": {"name": "r²SCAN, with Bader's analysis of the density", "program": "our DFT code", "known_error": "In our tests on over 100 crystals, our DFT code's and VASP's mean charges of an element differed by 0.01 e in the median, and by about 0.3 e at most, in perchlorates, where our DFT code's match a calculation with all the electrons."}, "notes": ["A Bader charge is not an oxidation state: in a salt it's usually smaller, and in an alloy it also counts how the atoms share the space.", "Our own script averages the atoms' charges, and gives any maximum of the density on a bond between two like atoms of a non-metal or metalloid to those atoms.", "Electrons between the atoms, as in an electride, count as an atom's unless the density has a maximum there."], "values": {"mean_charges_e": {"Y": 1.76, "Rh": -0.44, "B": -0.15, "C": -0.75}, "mean_basin_volumes_Å3": {"Y": 13.2, "Rh": 17.2, "B": 6.9, "C": 7.5}}, "structure": {"cell": {"a": 8.326}, "sites": [["Y", "8c", 0.25, 0.25, 0.25], ["Rh", "24e", 0.2529, 0, 0], ["B", "4a", 0, 0, 0], ["C", "4b", 0.5, 0.5, 0.5]], "relaxed_in": "r²SCAN", "starting_structure": "a guess, made by putting other elements into another crystal's structure, and relaxing or resizing it with learned potentials"}, "ground_state": {"method": "r²SCAN", "program": "our DFT code", "energy_above_hull_meV_per_atom": 0, "magnetic_order": "none"}, "run_times": {"this_property": ["Our DFT code, r²SCAN single point with Bader charges (10 atoms, 9×9×9 k-mesh): 16 s on 4 vCPUs (AMD EPYC)."]}}